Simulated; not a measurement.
{"material": "Pm-3m HoMg(100) on P-1 CaGe₂O₅(010)", "family": "metals on semiconductors and insulators", "design": {"substrate": "CaGe2O5", "film": "HoMg", "fit": 1}, "method": "One abrupt interface between two stoichiometric slabs in vacuum, at 0 K, with the film strained to the substrate. Indices are on the axes of each space group's standard setting. Each crystal was relaxed beforehand in r²SCAN+rVV10 in VASP. The learned potential PET-MAD ranked its faces and endings, and with D3 chose the arrangement, and but for magnetic metals and some other magnets set the film's thinning and inner displacements and each slab's far face, which DFT holds as they are. r²SCAN+rVV10 in our DFT code (PAW, 480 eV, dipole correction) relaxed up to 6 Å on each side of the interface, and the same atoms of each slab alone, for up to three pairs of endings. The values are those of the pair with the highest work of separation less the cost of its two cuts, which is the potential's less what the bare slabs gain in DFT. Band edges are those of the unstrained bulk crystals in HSE06, plus any spin–orbit shift from r²SCAN in VASP, lined up by the atoms' potentials in each slab's middle, and followed to the interface along any field there.", "check_against_measurements": {"summary": "The barriers were compared with published measurements on 249 pairs, whatever face was measured and with a pair's two barriers related by its measured gap, and were 0.45 eV off for electrons and 0.53 for holes (root mean square), with the largest misses on wide gaps. Their differences between two substrates under one metal beat predicting none, though for electrons only narrowly without the gaps of over 5 eV, but those between two metals on one substrate didn't: they were 0.44 eV off against 0.38, though 70% of those measured at 0.2 eV or more had the right sign. The works were compared with those of 62 pairs, mostly from liquid drops on ceramics or glass and then raised by 28% (the median by which the solid metals' calculated surface energies exceed their liquids' measured surface tensions), and were 0.76 J/m² too high on average, most of all on nitrides, SiC and diamond, and their differences were worse than predicting none (1.04 against 0.54 J/m²). The dipole is unchecked. Where two metals' barriers were calculated to differ by 0.65 eV or more, the measured difference was typically a third of that, so a ranking of metals is the calculation's, and may not hold in real contacts. The 25 electron barriers that were calculated at 0.6 eV or less, with 1.5 eV or more for holes, were 0.5 eV too low on average. About a fifth of the library was added after this comparison: most of its magnets, ordered alloys and semimetals, every crystal of over 24 atoms, and those with Pr, Nd or a noble gas. Eleven electron barriers with those metals, seven of them Cr's, were then 0.77 eV off, or 0.43 without Cr on BN, which was 2.2 eV too low. Three more were stopped unfinished.", "properties": {"electron barrier": {"bar": "missed, with an error in a change of substrate of 0.63 eV, against a bar of 0.40 and 1.31 for predicting no change", "least_change_taken_as_resolved": "0.65 eV"}, "hole barrier": {"bar": "missed, with an error in a change of substrate of 0.80 eV, against a bar of 0.40 and 1.71 for predicting no change", "least_change_taken_as_resolved": "0.8 eV"}}, "failed": {"a barrier's change between two metals on one substrate": "an error of 0.44 eV, against a bar of 0.40 and 0.38 for predicting no change", "work of separation": "an error in a change of 1.04 J/m², against a bar of 0.45 and 0.54 for predicting no change"}}, "known_limit": "Against measurements of liquid metals on crystals with a gap, this method's works of separation did worse than predicting no change. They are those of ideal, clean faces, and can be many times the measured ones, above all on diamond, SiC and nitrides. Where our DFT code holds a lanthanide's 4f shell in the core, it uses pslibrary's PAW files with an added f projector. That projector was set by agreement with VASP, so a repeat in VASP isn't wholly independent.", "warnings": ["The 4f electrons of Ho are held in the core, as for a trivalent atom, by pslibrary's PAW files with an added f projector that was set by agreement with VASP.", "Nothing tests how far the two crystals would react in time, or whether this interface could be grown. Other faces, endings or oxygen contents can give very different values."], "caution": "Some of these results are doubtful; see the notes after them.", "substrate": {"formula": "CaGe2O5", "space_group": "P-1", "lattice_lengths_A": [5.413, 5.526, 6.858], "face": "(010)", "cells_in_the_ending": 1, "outer_planes_before_relaxing": "O, CaGeO at 1.6 Å, O at 2.0 Å, O₂ at 2.7 Å (the cut goes through a plane of CaGeO₂, and leaves it partly filled, with O)", "on_the_relaxed_bare_face": "each element's outermost atom lies at a depth of 0.0 Å for O, 1.1 Å for Ca and 1.2 Å for Ge", "hse06_gap_eV": 4.67, "r2scan_rvv10_gap_without_spin_orbit_coupling_eV": 3.48, "spin_orbit_coupling_included": true, "bare_ionisation_energy_eV": 8.84, "bare_electron_affinity_eV": 4.17}, "film": {"formula": "HoMg", "space_group": "Pm-3m", "lattice_lengths_A": [3.764, 3.764, 3.764], "face": "(100)", "cells_in_the_ending": 1, "outer_planes_before_relaxing": "Ho, Mg at 1.9 Å", "on_the_relaxed_bare_face": "each element's outermost atom lies at a depth of 0.0 Å for Ho and 1.8 Å for Mg", "note": "The lattice lengths are the unstrained crystal's, and the bare levels the strained film's.", "bare_work_function_eV": 3.03}, "fit": "5 cells of HoMg(100) on 2 of CaGe₂O₅(010), with [011] along [100], in 72.7 Å² and 168 atoms; the film is strained by +1.8% and +0.8% in the plane and −1.5% along its normal", "values": {"electron_barrier_eV": 0.3, "hole_barrier_eV": 4.36, "work_of_separation_J_per_m2": 4.04, "shortest_distance_across_A": 2.09, "interface_dipole_eV": -1.44}, "standard_errors": {"electron_barrier_eV": 0.2, "hole_barrier_eV": 0.2, "interface_dipole_eV": 0.2}, "definitions": {"electron_barrier_eV": "The substrate's conduction edge less the Fermi level.", "hole_barrier_eV": "The Fermi level less the substrate's valence edge.", "work_of_separation_J_per_m2": "The energy to part the interface into two relaxed slabs, with the film still strained.", "shortest_distance_across_A": "The shortest distance between an atom of the substrate and one of the film.", "interface_dipole_eV": "How far joining raises the film's levels against the substrate's, from where a common vacuum level puts them.", "standard_errors": "Rough allowances for tied endings, a field in a slab, charge in r²SCAN's bands or a semimetal's gap on the k-mesh. They aren't statistical, and leave out the method's own error."}, "search": ["the learned potential PET-MAD, with D3's dispersion, relaxed 32 placings of 2 pairs of endings, and has a work of separation of 2.50 J/m² for this one", "CaGe₂O₅ ends, before relaxing and in one cell of its face, in O, CaGeO at 1.6 Å, O at 2.0 Å, O₂ at 2.7 Å (the cut goes through a plane of CaGeO₂, and leaves it partly filled, with O)", "HoMg ends, before relaxing and in one cell of its face, in Ho, Mg at 1.9 Å", "the potential has no spin, and was given Y in place of Ho"], "other_endings": ["in the same DFT with HoMg ending in Mg, Ho at 1.9 Å, which ranks 2.34 J/m² behind: electron barrier 0.59 eV, hole barrier 4.08 eV, dipole −1.17 eV and work of separation 1.71 J/m², with a bare work function of 3.59 eV for HoMg and Mg–O nearest across (its joined cell's furthest atom, of O, moved 2.18 Å; less sure, for a rearranged joined cell and the start of a reaction or of mixing)"], "bonding": "shortest distance across 2.09 Å (Ho–O, the film's atom first); contacts within 1.17 times their covalent radii and 0.7 Å of both atoms' shortest: Ho–O 16.5 per nm² at 2.09–2.39 Å, Mg–O 2.8 per nm² at 2.13–2.14 Å, Mg–Ge 2.8 per nm² at 2.54–2.80 Å", "structure": {"cell_A": [[5.413, 0.0, 0.0], [-2.615, 13.427, 0.0], [0.0, 0.0, 48.0]], "symbols": "O Ca Ge O O O O Ge Ge O O O O Ge Ca O O Ca Ge O O O O Ge Ge O O O O Ge Ca O O Ca Ge O O O O Ge Ge O O O O Ge Ca O O Ca Ge O O O O Ge Ge O O O O Ge Ca O O Ca Ge O O O O Ge Ge O O O O Ge Ca O O Ca Ge O O O O Ge Ge O O O O Ge Ca O O Ca Ge O O O O Ge Ge O O O O Ge Ca O O Ca Ge O O O O Ge Ge O O O O Ge Ca O Mg Ho Mg Ho Mg Ho Mg Ho Mg Ho Mg Ho Mg Ho Mg Ho Mg Ho Mg Ho Mg Ho Mg Ho Mg Ho Mg Ho Mg Ho Mg Ho Mg Ho Mg Ho Mg Ho Mg Ho", "substrate_atoms": 128, "positions_from_the_learned_potential_A": [[2.94, 3.0, 6.54], [2.66, 1.07, 7.68], [3.4, 4.18, 7.68], [-0.59, 5.29, 7.67], [2.25, 5.44, 8.16], [3.71, 2.98, 9.01], [4.62, 0.6, 8.73], [0.63, 5.43, 9.06], [-0.19, 2.08, 9.53], [0.8, 3.57, 9.41], [1.56, 1.28, 9.88], [-0.86, 5.52, 10.45], [1.69, 5.6, 10.8], [3.17, 6.54, 10.85], [2.56, 3.34, 10.91], [4.52, 1.82, 11.17], [2.19, 0.34, 12.51], [0.14, 5.71, 12.7], [-0.39, 2.42, 12.71], [1.08, 3.38, 12.73], [3.76, 3.58, 13.12], [5.2, 1.02, 13.75], [2.03, 5.36, 13.94], [2.18, 3.58, 14.29], [1.48, 0.22, 14.29], [2.32, 1.8, 14.64], [-0.85, 6.14, 14.84], [0.6, 3.58, 15.46], [3.27, 3.78, 15.86], [-0.67, 4.74, 15.88], [4.21, 1.45, 15.89], [0.76, 0.1, 16.08], [-0.21, 5.27, 17.48], [1.76, 3.92, 17.67], [1.23, 0.63, 17.68], [2.7, 1.59, 17.7], [-0.04, 1.79, 18.09], [2.81, 5.95, 18.72], [3.65, 3.57, 18.91], [3.79, 1.79, 19.26], [-0.92, 5.15, 19.26], [3.94, 0.01, 19.61], [0.77, 4.35, 19.81], [2.21, 1.79, 20.43], [4.88, 1.99, 20.83], [0.94, 2.95, 20.85], [1.82, 6.38, 20.86], [3.8, 5.06, 21.09], [1.45, 3.51, 22.43], [3.38, 2.06, 22.63], [4.19, 5.57, 22.7], [0.23, 6.54, 22.95], [2.82, 6.56, 23.18], [4.41, 4.08, 23.63], [-0.3, 1.81, 24.17], [2.64, 13.39, 24.43], [0.73, 3.28, 24.07], [1.28, 4.8, 24.87], [2.24, 2.38, 24.67], [1.0, 13.42, 25.66], [0.87, 0.14, 25.99], [2.35, 1.29, 26.21], [3.37, 4.25, 25.63], [-0.41, 3.98, 27.22], [-1.08, 9.71, 6.54], [-1.35, 7.78, 7.68], [-0.61, 10.89, 7.68], [0.8, 12.01, 7.67], [-1.76, 12.16, 8.16], [-0.31, 9.7, 9.01], [0.6, 7.32, 8.73], [2.03, 12.14, 9.06], [1.21, 8.79, 9.53], [2.2, 10.28, 9.41], [2.96, 8.0, 9.88], [0.54, 12.23, 10.45], [-2.33, 12.31, 10.8], [-0.84, 13.25, 10.85], [-1.46, 10.05, 10.91], [0.51, 8.53, 11.17], [3.59, 7.06, 12.51], [1.54, 12.42, 12.7], [1.01, 9.13, 12.71], [2.48, 10.09, 12.73], [-0.26, 10.29, 13.12], [1.19, 7.74, 13.75], [-1.98, 12.07, 13.94], [-1.84, 10.29, 14.29], [2.87, 6.94, 14.29], [3.72, 8.51, 14.64], [0.55, 12.85, 14.84], [1.99, 10.29, 15.46], [-0.75, 10.5, 15.86], [0.72, 11.45, 15.88], [0.2, 8.17, 15.89], [2.16, 6.81, 16.08], [1.19, 11.98, 17.48], [3.16, 10.63, 17.67], [2.63, 7.34, 17.68], [-1.31, 8.3, 17.7], [1.36, 8.5, 18.09], [-1.21, 12.66, 18.72], [-0.36, 10.28, 18.91], [-0.22, 8.5, 19.26], [0.48, 11.86, 19.26], [-0.08, 6.72, 19.61], [2.17, 11.06, 19.81], [3.61, 8.5, 20.43], [0.87, 8.71, 20.83], [2.34, 9.66, 20.85], [-2.2, 13.09, 20.86], [-0.26, 11.77, 21.06], [2.89, 10.2, 22.44], [-0.56, 8.77, 22.68], [0.17, 12.24, 22.66], [1.62, 13.24, 22.81], [-1.19, 13.21, 23.25], [0.45, 10.78, 23.59], [1.26, 8.51, 24.23], [1.41, 6.66, 24.53], [2.22, 10.0, 24.1], [2.65, 11.54, 24.91], [-1.61, 9.2, 24.73], [0.02, 7.01, 26.08], [2.66, 6.73, 25.96], [-1.42, 8.18, 26.26], [-0.5, 11.44, 25.6], [0.28, 9.78, 26.98], [1.67, 5.35, 41.46], [-1.03, 5.35, 39.53], [1.67, 5.35, 37.63], [-1.04, 5.35, 35.77], [1.67, 5.35, 33.91], [4.36, 5.23, 32.04], [1.69, 5.53, 30.14], [-1.01, 5.71, 28.25], [1.71, 10.72, 41.46], [-1.0, 10.72, 39.53], [1.71, 10.72, 37.63], [-1.0, 10.72, 35.77], [1.71, 10.72, 33.91], [-0.99, 10.78, 32.11], [1.68, 10.8, 30.2], [-1.0, 10.27, 28.59], [-1.01, 8.04, 41.46], [1.69, 8.04, 39.53], [-1.02, 8.04, 37.63], [1.69, 8.04, 35.77], [-1.02, 8.04, 33.91], [1.73, 8.11, 32.05], [-0.96, 7.92, 30.46], [1.47, 8.07, 27.61], [4.36, 2.67, 41.46], [1.65, 2.67, 39.53], [4.36, 2.67, 37.63], [1.65, 2.67, 35.77], [4.36, 2.67, 33.91], [1.55, 2.63, 31.98], [4.08, 2.58, 30.09], [1.14, 2.99, 28.28], [-0.98, 13.41, 41.46], [1.73, 13.41, 39.53], [-0.98, 13.41, 37.63], [1.73, 13.41, 35.77], [-0.98, 13.41, 33.91], [4.38, 0.01, 31.98], [-0.78, 13.33, 29.87], [2.1, 13.24, 27.74]], "relaxed_positions_A": [[2.94, 3.0, 6.54], [2.66, 1.07, 7.68], [3.4, 4.18, 7.68], [-0.59, 5.29, 7.67], [2.25, 5.44, 8.16], [3.71, 2.98, 9.01], [4.62, 0.6, 8.73], [0.63, 5.43, 9.06], [-0.19, 2.08, 9.53], [0.8, 3.57, 9.41], [1.56, 1.28, 9.88], [-0.86, 5.52, 10.45], [1.69, 5.6, 10.8], [3.17, 6.54, 10.85], [2.56, 3.34, 10.91], [4.52, 1.82, 11.17], [2.19, 0.34, 12.51], [0.14, 5.71, 12.7], [-0.39, 2.42, 12.71], [1.08, 3.38, 12.73], [3.76, 3.58, 13.12], [5.2, 1.02, 13.75], [2.03, 5.36, 13.94], [2.18, 3.58, 14.29], [1.48, 0.22, 14.29], [2.32, 1.8, 14.64], [-0.85, 6.14, 14.84], [0.6, 3.58, 15.46], [3.27, 3.78, 15.86], [-0.67, 4.74, 15.88], [4.21, 1.45, 15.89], [0.76, 0.1, 16.08], [-0.21, 5.27, 17.48], [1.76, 3.92, 17.67], [1.23, 0.63, 17.68], [2.7, 1.59, 17.7], [-0.04, 1.79, 18.09], [2.81, 5.95, 18.72], [3.65, 3.57, 18.91], [3.79, 1.79, 19.26], [-0.92, 5.15, 19.26], [3.94, 0.01, 19.61], [0.77, 4.35, 19.81], [2.21, 1.79, 20.43], [4.88, 1.99, 20.83], [0.94, 2.95, 20.85], [1.82, 6.38, 20.86], [3.82, 5.03, 21.06], [1.35, 3.58, 22.42], [3.38, 2.07, 22.63], [4.38, 5.47, 22.67], [0.43, 6.45, 22.75], [3.13, 6.71, 23.02], [4.53, 4.1, 23.72], [-0.27, 1.66, 24.02], [2.63, 13.31, 24.53], [0.73, 3.12, 24.21], [0.46, 3.58, 25.94], [2.32, 2.51, 24.45], [1.23, 13.65, 25.71], [0.94, -0.11, 25.97], [2.36, 1.09, 28.63], [3.68, 2.62, 26.01], [-1.39, 4.08, 27.99], [-1.08, 9.71, 6.54], [-1.35, 7.78, 7.68], [-0.61, 10.89, 7.68], [0.8, 12.01, 7.67], [-1.76, 12.16, 8.16], [-0.31, 9.7, 9.01], [0.6, 7.32, 8.73], [2.03, 12.14, 9.06], [1.21, 8.79, 9.53], [2.2, 10.28, 9.41], [2.96, 8.0, 9.88], [0.54, 12.23, 10.45], [-2.33, 12.31, 10.8], [-0.84, 13.25, 10.85], [-1.46, 10.05, 10.91], [0.51, 8.53, 11.17], [3.59, 7.06, 12.51], [1.54, 12.42, 12.7], [1.01, 9.13, 12.71], [2.48, 10.09, 12.73], [-0.26, 10.29, 13.12], [1.19, 7.74, 13.75], [-1.98, 12.07, 13.94], [-1.84, 10.29, 14.29], [2.87, 6.94, 14.29], [3.72, 8.51, 14.64], [0.55, 12.85, 14.84], [1.99, 10.29, 15.46], [-0.75, 10.5, 15.86], [0.72, 11.45, 15.88], [0.2, 8.17, 15.89], [2.16, 6.81, 16.08], [1.19, 11.98, 17.48], [3.16, 10.63, 17.67], [2.63, 7.34, 17.68], [-1.31, 8.3, 17.7], [1.36, 8.5, 18.09], [-1.21, 12.66, 18.72], [-0.36, 10.28, 18.91], [-0.22, 8.5, 19.26], [0.48, 11.86, 19.26], [-0.08, 6.72, 19.61], [2.17, 11.06, 19.81], [3.61, 8.5, 20.43], [0.87, 8.71, 20.83], [2.34, 9.66, 20.85], [-2.2, 13.09, 20.86], [-0.29, 11.8, 20.97], [2.91, 10.13, 22.44], [-0.64, 8.62, 22.8], [0.16, 12.14, 22.61], [1.59, 13.13, 22.79], [-1.24, 12.98, 23.25], [0.38, 10.62, 23.44], [1.23, 8.43, 24.22], [1.69, 6.62, 24.28], [2.15, 9.95, 24.06], [2.28, 11.44, 24.98], [-1.74, 9.21, 24.82], [-0.87, 7.51, 26.97], [1.38, 6.1, 28.17], [-1.94, 8.98, 26.64], [-0.16, 11.81, 25.51], [-0.51, 10.12, 27.16], [1.04, 6.04, 41.52], [-1.67, 6.04, 39.58], [1.04, 6.05, 37.68], [-1.67, 6.05, 35.82], [1.03, 6.05, 33.97], [3.76, 5.98, 32.09], [1.05, 6.16, 30.29], [-1.86, 6.11, 28.32], [1.07, 11.42, 41.52], [-1.64, 11.42, 39.58], [1.07, 11.42, 37.68], [-1.64, 11.42, 35.82], [1.07, 11.42, 33.97], [-1.53, 11.4, 32.3], [1.69, 11.32, 30.22], [-0.91, 11.46, 28.83], [-1.65, 8.73, 41.52], [1.05, 8.73, 39.58], [-1.65, 8.73, 37.68], [1.05, 8.73, 35.82], [-1.65, 8.73, 33.97], [1.03, 8.78, 32.09], [-1.7, 8.69, 30.42], [0.83, 8.42, 27.96], [3.72, 3.36, 41.52], [1.02, 3.36, 39.58], [3.72, 3.36, 37.68], [1.02, 3.36, 35.82], [3.72, 3.36, 33.97], [1.0, 3.42, 32.07], [3.71, 3.19, 29.9], [0.8, 3.93, 27.97], [-1.61, 14.1, 41.52], [1.09, 14.1, 39.58], [-1.62, 14.1, 37.68], [1.09, 14.1, 35.82], [-1.62, 14.1, 33.97], [3.57, 0.65, 32.08], [-1.91, 14.15, 30.52], [2.33, 13.53, 27.58]], "largest_force_eV_per_A": 0.032}, "notes_on_the_results": {"warnings": ["CaGe₂O₅'s bare levels, and so the dipole, are those of its partly filled plane, and may be far from a real surface's. So may the line-up, where the crystals hardly bond.", "The Fermi level has reached r²SCAN's own conduction band, whose carriers hold it back, so the barriers are less sure. The edges are read just behind the relaxed atoms.", "The joined cell has rearranged, moving an atom of Ge in CaGe₂O₅ by 2.8 Å and an atom of Ho in HoMg by 1.6 Å, and another search could end elsewhere.", "The crystals have begun to react or mix, and the values include that. These atoms have lost at least half of their shortest bonds to their own crystal, and are bonded to the other: 5 O of CaGe₂O₅ (from Ge to Ho), 1 Ge of CaGe₂O₅ (from O to Mg) and 1 O of CaGe₂O₅ (from Ge to Mg)."]}, "run_times": ["structure search with the learned potential PET-MAD and D3 (168 atoms): 465 s on 16 vCPUs (AMD EPYC).", "r²SCAN+rVV10 potentials and edges of a bulk crystal in our DFT code (16 atoms): 7 s on 16 vCPUs (AMD EPYC).", "HSE06 band edges of a bulk crystal in our DFT code (16 atoms): 16 s on 16 vCPUs (AMD EPYC).", "r²SCAN+rVV10 relaxation of a slab in our DFT code, 5 runs (40 to 168 atoms): 103 to 2,878 s each on 16 vCPUs (Intel Xeon).", "r²SCAN+rVV10 single point of a slab in our DFT code, 2 runs (168 atoms): 294 to 486 s each on 60 vCPUs (Intel Xeon).", "r²SCAN+rVV10 single point of a slab in our DFT code, 3 runs (40 to 128 atoms): 109 to 348 s each on 16 vCPUs (Intel Xeon)."]}